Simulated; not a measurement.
{"series": "The ideal strength of cubic perovskite crystals in shear on (0 0 1) along [1 0 0]", "what_changes": "the crystal", "about": "These values are gathered from the members' own records, and the series may have further members that aren't given here. A pair of members is compared in the methods that have both. The methods disagree on it if two put it in opposite orders, each by more than any stated margin, and it's otherwise too close to tell if one is within that margin. Signs are counted likewise. A percentage is null where the mean size is within the margin. Agreement between methods doesn't show that they're right.", "quantities": [{"quantity": "the peak stress, in GPa", "methods_and_checks": ["The ideal strength is the first peak of the true stress against the engineering strain, along a path that keeps the cell's periodicity and the symmetry that the load leaves. It is an upper bound for a crystal with no defects, and real ones usually fail far below it. Each functional followed its own path in VASP 6.6.1 (a patched build), but any value of HSE06's is an estimate from a single point. On the cases calculated so far, the main method missed its check against published measurements, most of them taken from abstracts or at second hand: a crystal's lowest limit in shear differed from the stress at an indenter's first pop-in by 38% (1.9 GPa) at the median of 22 crystals, and was the higher in 12, and the order was right in 83% of the pairs whose measurements differ by over 30%."], "members": [{"member": "cubic perovskite KTaO3", "note": "In r²SCAN the path becomes unstable at about 2.9% strain and 3.08 GPa, which is 8% of its highest stress, by a soft phonon at Γ. Beyond that the crystal would leave this path. It may fail there, or turn into a less symmetric form that carries more, which wasn't followed.", "r2SCAN": 39.5, "PBEsol": 37.2, "RPBE": 33.3, "HSE06": 40.2}, {"member": "cubic perovskite SrTiO3", "note": "In r²SCAN this structure is unstable, or nearly so, even with no load: its lowest phonon is 2.88i THz at Γ, and its stiffness's least eigenvalue 123 GPa. So the values are those of a crystal that may distort only as far as its cell and symmetry allow.", "r2SCAN": 32.1, "PBEsol": 30.9, "RPBE": 26.2, "HSE06": 32.2}, {"member": "cubic perovskite BaZrO3", "note": "In r²SCAN the path becomes unstable at about 13.9% strain and 13.1 GPa, which is 46% of its highest stress, by a soft phonon at Γ. Beyond that the crystal would leave this path. It may fail there, or turn into a less symmetric form that carries more, which wasn't followed.", "r2SCAN": 28.2, "PBEsol": 27.7, "RPBE": 23.8, "HSE06": 28.1}, {"member": "cubic perovskite BaSnO3", "note": "In r²SCAN the path becomes unstable at about 16.2% strain and 17.1 GPa, which is 65% of its highest stress, by a soft phonon at q = (0.5, 0, 0.5). Beyond that the crystal would leave this path. It may fail there, or turn into a less symmetric form that carries more, which wasn't followed.", "r2SCAN": 26.4, "PBEsol": 24.3, "RPBE": 19.9, "HSE06": 26.4}], "agreement": {"margin": 0.2, "all methods": {"on_each_member's_sign": {"agree": 4, "disagree": 0}, "on_each_pair's_order": {"agree": 6, "disagree": 0}}, "PBEsol against r2SCAN": {"on_each_member's_sign": {"agree": 4, "disagree": 0}, "on_each_pair's_order": {"agree": 6, "disagree": 0}, "mean_difference": -1.52, "mean_absolute_difference_as_percent_of_the_mean_size": 4.8, "mean_absolute_difference_in_changes_between_members_as_percent_of_their_mean_size": 14.6}, "RPBE against r2SCAN": {"on_each_member's_sign": {"agree": 4, "disagree": 0}, "on_each_pair's_order": {"agree": 6, "disagree": 0}, "mean_difference": -5.75, "mean_absolute_difference_as_percent_of_the_mean_size": 18.2, "mean_absolute_difference_in_changes_between_members_as_percent_of_their_mean_size": 15.3}, "HSE06 against r2SCAN": {"on_each_member's_sign": {"agree": 4, "disagree": 0}, "on_each_pair's_order": {"agree": 6, "disagree": 0}, "mean_difference": 0.175, "mean_absolute_difference_as_percent_of_the_mean_size": 0.7, "mean_absolute_difference_in_changes_between_members_as_percent_of_their_mean_size": 5.8}}}, {"quantity": "the strain at the peak, in per cent", "methods_and_checks": ["The ideal strength is the first peak of the true stress against the engineering strain, along a path that keeps the cell's periodicity and the symmetry that the load leaves. It is an upper bound for a crystal with no defects, and real ones usually fail far below it. Each functional followed its own path in VASP 6.6.1 (a patched build), but any value of HSE06's is an estimate from a single point. On the cases calculated so far, the main method missed its check against published measurements, most of them taken from abstracts or at second hand: a crystal's lowest limit in shear differed from the stress at an indenter's first pop-in by 38% (1.9 GPa) at the median of 22 crystals, and was the higher in 12, and the order was right in 83% of the pairs whose measurements differ by over 30%."], "members": [{"member": "cubic perovskite KTaO3", "note": "In r²SCAN the path becomes unstable at about 2.9% strain and 3.08 GPa, which is 8% of its highest stress, by a soft phonon at Γ. Beyond that the crystal would leave this path. It may fail there, or turn into a less symmetric form that carries more, which wasn't followed.", "r2SCAN": 38.5, "PBEsol": 38.5, "RPBE": 35.0}, {"member": "cubic perovskite SrTiO3", "note": "In r²SCAN this structure is unstable, or nearly so, even with no load: its lowest phonon is 2.88i THz at Γ, and its stiffness's least eigenvalue 123 GPa. So the values are those of a crystal that may distort only as far as its cell and symmetry allow.", "r2SCAN": 31.5, "PBEsol": 31.5, "RPBE": 29.5}, {"member": "cubic perovskite BaZrO3", "note": "In r²SCAN the path becomes unstable at about 13.9% strain and 13.1 GPa, which is 46% of its highest stress, by a soft phonon at Γ. Beyond that the crystal would leave this path. It may fail there, or turn into a less symmetric form that carries more, which wasn't followed.", "r2SCAN": 35.0, "PBEsol": 35.0, "RPBE": 31.5}, {"member": "cubic perovskite BaSnO3", "note": "In r²SCAN the path becomes unstable at about 16.2% strain and 17.1 GPa, which is 65% of its highest stress, by a soft phonon at q = (0.5, 0, 0.5). Beyond that the crystal would leave this path. It may fail there, or turn into a less symmetric form that carries more, which wasn't followed.", "r2SCAN": 31.5, "PBEsol": 31.5, "RPBE": 29.9}], "agreement": {"margin": 2.0, "all methods": {"on_each_member's_sign": {"agree": 4, "disagree": 0}, "on_each_pair's_order": {"agree": 3, "disagree": 0, "too_close_to_tell": 3}}, "PBEsol against r2SCAN": {"on_each_member's_sign": {"agree": 4, "disagree": 0}, "on_each_pair's_order": {"agree": 5, "disagree": 0, "too_close_to_tell": 1}, "mean_difference": 0.0, "mean_absolute_difference_as_percent_of_the_mean_size": 0.0, "mean_absolute_difference_in_changes_between_members_as_percent_of_their_mean_size": 0.0}, "RPBE against r2SCAN": {"on_each_member's_sign": {"agree": 4, "disagree": 0}, "on_each_pair's_order": {"agree": 3, "disagree": 0, "too_close_to_tell": 3}, "mean_difference": -2.65, "mean_absolute_difference_as_percent_of_the_mean_size": 7.8, "mean_absolute_difference_in_changes_between_members_as_percent_of_their_mean_size": 29.4}}}]}